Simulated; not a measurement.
{"formula": "Sc4CoRh3", "space_group": "P4/mmm", "property": "orbital make-up of the electronic states", "method": {"name": "r²SCAN, with Löwdin's projections of the states", "program": "our DFT code", "known_error": "In our tests on 61 crystals, our DFT code and VASP agreed within 0.05 eV on a centre and 1 point on a share nine times in ten, but another choice of orbitals often changes a share by 10 to 60% of itself, and typically moves a centre by 0.1 eV, or by 0.3 for an early metal's d and 0.7 for a metal's p."}, "notes": ["Our DFT code projects the states on free atoms' orbitals, made orthogonal by Löwdin's method, and our own script averages over energy, so counts and shares are approximate.", "A shell's centre is the mean energy of the middle 80% of its filled states, over all its element's atoms, and its marks are the means around their 10% and 90% points. Its count includes its share of the bonds, so a formally empty shell has one too.", "Energies are from the Fermi level, and states are counted down to −12 eV, or −17 for Sc 3d. A shell may have gaps between its marks, so its centre is a mean and needn't be a level. Weight in a distant band can pull a mark far out, and the centre too.", "Densities of states are of both spins, and are converged to about 5%, except beside narrow peaks and in dips. Those at the Fermi level are averaged over about 0.1 eV, so beside a steep edge they take in its tail.", "The rest of the states lies in shells that aren't named, such as most elements' outer s, or in no orbital, as between the atoms. Most metals' empty p shells aren't projected on, so their neighbours' counts and shares take in part of that weight.", "The d shell of Sc is wide enough to take in part of the neighbours' states, so its weight in the filled states and at the Fermi level can be too high.", "The remaining notes are on the crystal's structure and ground state.", "r²SCAN can give a metal moments that are too large, or that the real one lacks, and can choose the wrong order."], "caution": "The crystal's structure or ground state is in some doubt; see the notes after the results.", "values": {"filled_shells": {"Sc 3d": {"electrons_per_atom": 1.8, "centre_eV": -2.38, "lower_mark_eV": -4.0, "upper_mark_eV": -0.6}, "Co 3d": {"electrons_per_atom": 7.9, "centre_eV": -1.87, "lower_mark_eV": -3.1, "upper_mark_eV": -1.0}, "Rh 4d": {"electrons_per_atom": 8.4, "centre_eV": -2.83, "lower_mark_eV": -4.0, "upper_mark_eV": -1.7}}, "states_at_the_fermi_level_per_eV_per_atom": 0.29, "mean_states_per_eV_per_atom_in_ranges_from_the_fermi_level": {"−1.5 to 0 eV": 0.66, "−0.3 to 0 eV": 0.3, "0 to 0.3 eV": 0.3, "0 to 1.5 eV": 0.65}, "shares_at_the_fermi_level_percent": {"Sc 3d": 38, "Rh 4d": 25, "Co 3d": 8, "the rest": 29}, "states_at_the_fermi_level_per_eV_per_atom_of_its_element": {"Sc 3d": 0.22, "Co 3d": 0.18, "Rh 4d": 0.19}}, "structure": {"cell": {"a": 3.192, "c": 12.792}, "sites": [["Sc", "2g", 0, 0, 0.1203], ["Sc", "2g", 0, 0, 0.3734], ["Co", "1c", 0.5, 0.5, 0], ["Rh", "1d", 0.5, 0.5, 0.5], ["Rh", "2h", 0.5, 0.5, 0.2483]], "relaxed_in": "r²SCAN", "starting_structure": "a guess, made by putting other elements into another crystal's structure, and relaxing or resizing it with learned potentials"}, "ground_state": {"method": "r²SCAN", "program": "our DFT code", "energy_above_hull_meV_per_atom": 0, "magnetic_order": "ferromagnetic", "kind_of_order_is_decided_in_this_method": false}, "notes_on_the_results": {"notes": ["Within 1.5 eV of the Fermi level the density of states, per eV and atom and averaged over about 0.1 eV, is highest (1.20) at the upper end of that range. Within 1.5 eV of the Fermi level it is lowest (0.29) at the Fermi level.", "The remaining notes are on the crystal's structure and ground state.", "The magnetic order is undecided, since the lowest states are too close to rank with confidence."]}, "run_times": {"this_property": ["Our DFT code, r²SCAN single point with density of states (8 atoms, 363 k-points, 2,646-point k-mesh for the density of states, spin-polarised): 39 s on 16 vCPUs (AMD EPYC)."]}}